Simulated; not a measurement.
{"series": "Single impacts of an atom at 5 eV on bare TiN(100), along the normal, aimed at point 1 of an evenly scattered sequence", "what_changes": "the projectile", "about": "These values are gathered from the members' own records, and the series may have further members that aren't given here. A pair of members is compared in the methods that have both. The methods disagree on it if two put it in opposite orders, each by more than any stated margin, and it's otherwise too close to tell if one is within that margin. Signs are counted likewise. A percentage is null where the mean size is within the margin. Agreement between methods doesn't show that they're right.", "quantities": [{"quantity": "the share of its energy that the projectile takes away, in %", "methods_and_checks": ["Each value is from one trajectory of a neutral atom into a slab at rest, by Born–Oppenheimer dynamics in VASP in the functional that is named. It hasn't been checked against measurements. The periodic cells are small, which can change what leaves and the damage. Such cells were tested against much larger ones with Ar, on a learned potential. Where either cell lost an atom off its top, both lost as many in about 70%. The counts of broken bonds differed by 28% of their mean. Bonds are judged by distance."], "members": [{"member": "H", "note": "In r²SCAN: The H is reflected, and keeps 3.47 eV (69.4% of its energy). Nothing else leaves within 91 fs. No bond is left broken or new. The share leaves out the H's loss to the metal's electrons, which may well be the larger. Its own record lists a doubt.", "r²SCAN": 69.4}, {"member": "O", "note": "In r²SCAN: The O stays, and once relaxed lies 2.1 Å above the host's top, bonded to 1 Ti (1.64 Å). Nothing leaves within 323 fs. Once relaxed, the slab's remaining atoms are within 0.7 Å of their places, and no bond between them is broken or new. Its own record lists a doubt.", "r²SCAN": 0.0}, {"member": "F", "note": "In r²SCAN: The F stays, and once relaxed lies 2.0 Å above the host's top, bonded to 1 Ti (1.83 Å). Nothing leaves within 310 fs. Once relaxed, the slab's remaining atoms are within 0.4 Å of their places, and no bond between them is broken or new. Its own record lists a doubt.", "r²SCAN": 0.0}, {"member": "Cl", "note": "In r²SCAN: The Cl is reflected, but lacks 2.24 eV along the normal to get away, and so would fall back and probably bond, which wasn't followed. Nothing else leaves within 249 fs. No bond is left broken or new. Its own record lists a doubt.", "r²SCAN": 0.0}]}, {"quantity": "the projectile's greatest depth beneath the host's highest atom, in Å", "methods_and_checks": ["Each value is from one trajectory of a neutral atom into a slab at rest, by Born–Oppenheimer dynamics in VASP in the functional that is named. It hasn't been checked against measurements."], "members": [{"member": "H", "note": "Its own record lists a doubt.", "r²SCAN": -0.06}, {"member": "O", "note": "Its own record lists a doubt.", "r²SCAN": -0.79}, {"member": "F", "note": "Its own record lists a doubt.", "r²SCAN": -0.85}, {"member": "Cl", "note": "Its own record lists a doubt.", "r²SCAN": -1.24}]}, {"quantity": "the greatest kinetic energy of any of the slab's atoms, in eV", "methods_and_checks": ["Each value is from one trajectory of a neutral atom into a slab at rest, by Born–Oppenheimer dynamics in VASP in the functional that is named. It hasn't been checked against measurements."], "members": [{"member": "H", "note": "Its own record lists a doubt.", "r²SCAN": 0.46}, {"member": "O", "note": "Its own record lists a doubt.", "r²SCAN": 1.95}, {"member": "F", "note": "Its own record lists a doubt.", "r²SCAN": 2.63}, {"member": "Cl", "note": "Its own record lists a doubt.", "r²SCAN": 2.65}]}, {"quantity": "the potential energy at the step with the greatest force on the projectile, in eV", "methods_and_checks": ["Single points in VASP on structures from one r²SCAN trajectory for each member, counted from the slab at rest and the projectile far away. All the methods share those structures, and what an impact leaves is partly chance, so their agreement doesn't make a jump between members a trend. No such energy has been checked against a measurement."], "members": [{"member": "H", "note": "Its own record lists a doubt.", "r²SCAN": 3.94, "r²SCAN+rVV10": 3.9, "PBEsol": 3.55, "RPBE": 4.11}, {"member": "O", "note": "Its own record lists a doubt.", "r²SCAN": 1.73, "r²SCAN+rVV10": 1.63, "PBEsol": 1.1, "RPBE": 2.41}, {"member": "F", "note": "Its own record lists a doubt.", "r²SCAN": 1.96, "r²SCAN+rVV10": 1.85, "PBEsol": 1.45, "RPBE": 2.71}, {"member": "Cl", "note": "Its own record lists a doubt.", "r²SCAN": 2.62, "r²SCAN+rVV10": 2.42, "PBEsol": 2.13, "RPBE": 3.43}], "agreement": {"margin": 0.2, "all methods": {"on_each_member's_sign": {"agree": 4, "disagree": 0}, "on_each_pair's_order": {"agree": 6, "disagree": 0}}, "r²SCAN+rVV10 against r²SCAN": {"on_each_member's_sign": {"agree": 4, "disagree": 0}, "on_each_pair's_order": {"agree": 6, "disagree": 0}, "mean_difference": -0.113, "mean_absolute_difference_as_percent_of_the_mean_size": 4.4, "mean_absolute_difference_in_changes_between_members_as_percent_of_their_mean_size": 6.7}, "PBEsol against r²SCAN": {"on_each_member's_sign": {"agree": 4, "disagree": 0}, "on_each_pair's_order": {"agree": 6, "disagree": 0}, "mean_difference": -0.505, "mean_absolute_difference_as_percent_of_the_mean_size": 19.7, "mean_absolute_difference_in_changes_between_members_as_percent_of_their_mean_size": 10.2}, "RPBE against r²SCAN": {"on_each_member's_sign": {"agree": 4, "disagree": 0}, "on_each_pair's_order": {"agree": 6, "disagree": 0}, "mean_difference": 0.603, "mean_absolute_difference_as_percent_of_the_mean_size": 23.5, "mean_absolute_difference_in_changes_between_members_as_percent_of_their_mean_size": 27.3}}}, {"quantity": "the lasting energy of the relaxed slab and of all that left it, in eV", "methods_and_checks": ["Single points in VASP on structures from one r²SCAN trajectory for each member, counted from the slab at rest and the projectile far away. All the methods share those structures, and what an impact leaves is partly chance, so their agreement doesn't make a jump between members a trend. No such energy has been checked against a measurement. The periodic cells are small, which can change what leaves and the damage. Such cells were tested against much larger ones with Ar, on a learned potential. Where either cell lost an atom off its top, both lost as many in about 70%. The counts of broken bonds differed by 28% of their mean. Bonds are judged by distance."], "members": [{"member": "H", "note": "No bond is left broken or new. Its own record lists a doubt."}, {"member": "O", "note": "One k-point couples the damage to its periodic images, so each method's value includes +0.04 eV, by which a shifted 2×2 mesh changes r²SCAN's on the same structures. Its own record lists a doubt.", "r²SCAN": -6.03, "r²SCAN+rVV10": -6.05, "PBEsol": -6.1, "RPBE": -5.77}, {"member": "F", "note": "One k-point couples the damage to its periodic images, so each method's value includes -0.01 eV, by which a shifted 2×2 mesh changes r²SCAN's on the same structures. Its own record lists a doubt.", "r²SCAN": -5.39, "r²SCAN+rVV10": -5.43, "PBEsol": -5.48, "RPBE": -5.04}, {"member": "Cl", "note": "It's left out, since something that couldn't get away along the normal was taken out. Its own record lists a doubt."}], "agreement": {"margin": 0.3, "all methods": {"on_each_member's_sign": {"agree": 2, "disagree": 0}, "on_each_pair's_order": {"agree": 1, "disagree": 0}}, "r²SCAN+rVV10 against r²SCAN": {"on_each_member's_sign": {"agree": 2, "disagree": 0}, "on_each_pair's_order": {"agree": 1, "disagree": 0}, "mean_difference": -0.03, "mean_absolute_difference_as_percent_of_the_mean_size": 0.5, "mean_absolute_difference_in_changes_between_members_as_percent_of_their_mean_size": 3.1}, "PBEsol against r²SCAN": {"on_each_member's_sign": {"agree": 2, "disagree": 0}, "on_each_pair's_order": {"agree": 1, "disagree": 0}, "mean_difference": -0.08, "mean_absolute_difference_as_percent_of_the_mean_size": 1.4, "mean_absolute_difference_in_changes_between_members_as_percent_of_their_mean_size": 3.1}, "RPBE against r²SCAN": {"on_each_member's_sign": {"agree": 2, "disagree": 0}, "on_each_pair's_order": {"agree": 1, "disagree": 0}, "mean_difference": 0.305, "mean_absolute_difference_as_percent_of_the_mean_size": 5.3, "mean_absolute_difference_in_changes_between_members_as_percent_of_their_mean_size": 14.1}}}]}